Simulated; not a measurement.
{"series": "Wet etching by water, helped by H₂SO₄, with 3 further water molecules: SiF₃ bound to another Si through O", "what_changes": "the group that leaves", "about": "These values are gathered from the members' own records, and the series may have further members that aren't given here. A pair of members is compared in the methods that have both. The methods disagree on it if two put it in opposite orders, each by more than any stated margin, and it's otherwise too close to tell if one is within that margin. Signs are counted likewise. A percentage is null where the mean size is within the margin. Agreement between methods doesn't show that they're right.", "quantities": [{"quantity": "the free-energy barrier at 25 °C, in kJ/mol, as the largest rise from the separate reactants, their complex or an intermediate", "methods_and_checks": ["Each cluster is a free molecule, whose name gives the bond that breaks after a dash, or as atoms 1 and 2 of its SMILES, and one step's rate isn't a film's etch rate. The functionals' values are def2-TZVPD single points by PySCF 2.15.1, in SMD water unless another continuum is named, on B3LYP-D4's structures, which a learned potential proposed, and with B3LYP-D4's vibrations. Any CCSD(T) is Psi4 1.11's DLPNO, with MP2's correction to the basis limit and ωB97M-V's solvation. The separate reactants are the cluster alone, and the etchant with its waters, each at 1 mol/L but for water, which is pure. Every method's barrier is along the path whose top is the lowest found by ωB97M-V, though it may start from a minimum beside that path, and every method's highest free energy is on that same path, which needn't be the lowest by the other methods. These calculations missed their check against measurements. ωB97M-V's barriers are 13 kJ/mol (17%) off on average for molecules in water, and order 49 of 53 clearly different pairs rightly, but its differences are about as far off as the measured ones are large. Against films' etch rates it's 27 kJ/mol (30%) off for Si, Ge and their compounds, and 44 (54%) too low for metals' oxides. It orders only 24 of 35 clear pairs of films rightly, and wrongly makes nitride faster than silica in dilute HF, and Ge slower than Si in H₂O₂.", "Water's own path also runs in such a bath, so a barrier above water's doesn't mean that this etchant slows the step.", "The etchant's parts start together, and the cost of bringing them together from a dilute bath is left out."], "members": [{"member": "SiF₃–OSiH₃", "note": "Associative. Its zero leaves out the coming together of HSO₄⁻ and H₃O⁺ from a dilute bath, whose free energy is +13 kJ/mol by ωB97M-V at 1 mol/L, from three waters round each.", "ωB97M-V": 45.8, "PBE0-D3(BJ)": 50.7, "r²SCAN-D4": 46.5, "LC-ωPBE-D3(BJ)": 49.2, "ωB97M-V in C-PCM": 54.8}, {"member": "SiF₃–OSi(OH)₃", "note": "Associative. Its zero leaves out the coming together of HSO₄⁻ and H₃O⁺ from a dilute bath, whose free energy is +13 kJ/mol by ωB97M-V at 1 mol/L, from three waters round each. Its record lists a doubt.", "ωB97M-V": 46.3, "PBE0-D3(BJ)": 51.4, "r²SCAN-D4": 44.7, "LC-ωPBE-D3(BJ)": 47.1, "ωB97M-V in C-PCM": 64.0}], "agreement": {"margin": 4.0, "all methods": {"on_each_member's_sign": {"agree": 2, "disagree": 0}, "on_each_pair's_order": {"agree": 0, "disagree": 0, "too_close_to_tell": 1}}, "PBE0-D3(BJ) against ωB97M-V": {"on_each_member's_sign": {"agree": 2, "disagree": 0}, "on_each_pair's_order": {"agree": 0, "disagree": 0, "too_close_to_tell": 1}, "mean_difference": 5.0, "mean_absolute_difference_as_percent_of_the_mean_size": 10.9, "mean_absolute_difference_in_changes_between_members_as_percent_of_their_mean_size": null}, "r²SCAN-D4 against ωB97M-V": {"on_each_member's_sign": {"agree": 2, "disagree": 0}, "on_each_pair's_order": {"agree": 0, "disagree": 0, "too_close_to_tell": 1}, "mean_difference": -0.45, "mean_absolute_difference_as_percent_of_the_mean_size": 2.5, "mean_absolute_difference_in_changes_between_members_as_percent_of_their_mean_size": null}, "LC-ωPBE-D3(BJ) against ωB97M-V": {"on_each_member's_sign": {"agree": 2, "disagree": 0}, "on_each_pair's_order": {"agree": 0, "disagree": 0, "too_close_to_tell": 1}, "mean_difference": 2.1, "mean_absolute_difference_as_percent_of_the_mean_size": 4.6, "mean_absolute_difference_in_changes_between_members_as_percent_of_their_mean_size": null}, "ωB97M-V in C-PCM against ωB97M-V": {"on_each_member's_sign": {"agree": 2, "disagree": 0}, "on_each_pair's_order": {"agree": 0, "disagree": 0, "too_close_to_tell": 1}, "mean_difference": 13.4, "mean_absolute_difference_as_percent_of_the_mean_size": 29.0, "mean_absolute_difference_in_changes_between_members_as_percent_of_their_mean_size": null}}}, {"quantity": "the path's highest free energy above the separate reactants at 25 °C, in kJ/mol", "methods_and_checks": ["Each cluster is a free molecule, whose name gives the bond that breaks after a dash, or as atoms 1 and 2 of its SMILES, and one step's rate isn't a film's etch rate. The functionals' values are def2-TZVPD single points by PySCF 2.15.1, in SMD water unless another continuum is named, on B3LYP-D4's structures, which a learned potential proposed, and with B3LYP-D4's vibrations. Any CCSD(T) is Psi4 1.11's DLPNO, with MP2's correction to the basis limit and ωB97M-V's solvation. The separate reactants are the cluster alone, and the etchant with its waters, each at 1 mol/L but for water, which is pure. Every method's barrier is along the path whose top is the lowest found by ωB97M-V, though it may start from a minimum beside that path, and every method's highest free energy is on that same path, which needn't be the lowest by the other methods. These calculations missed their check against measurements. ωB97M-V's barriers are 13 kJ/mol (17%) off on average for molecules in water, and order 49 of 53 clearly different pairs rightly, but its differences are about as far off as the measured ones are large. Against films' etch rates it's 27 kJ/mol (30%) off for Si, Ge and their compounds, and 44 (54%) too low for metals' oxides. It orders only 24 of 35 clear pairs of films rightly, and wrongly makes nitride faster than silica in dilute HF, and Ge slower than Si in H₂O₂.", "Water's own path also runs in such a bath, so a barrier above water's doesn't mean that this etchant slows the step.", "The etchant's parts start together, and the cost of bringing them together from a dilute bath is left out."], "members": [{"member": "SiF₃–OSiH₃", "ωB97M-V": 45.8, "PBE0-D3(BJ)": 50.7, "r²SCAN-D4": 46.5, "LC-ωPBE-D3(BJ)": 49.2, "ωB97M-V in C-PCM": 54.8}, {"member": "SiF₃–OSi(OH)₃", "ωB97M-V": 46.3, "PBE0-D3(BJ)": 51.4, "r²SCAN-D4": 44.7, "LC-ωPBE-D3(BJ)": 47.1, "ωB97M-V in C-PCM": 64.0}], "agreement": {"margin": 4.0, "all methods": {"on_each_member's_sign": {"agree": 2, "disagree": 0}, "on_each_pair's_order": {"agree": 0, "disagree": 0, "too_close_to_tell": 1}}, "PBE0-D3(BJ) against ωB97M-V": {"on_each_member's_sign": {"agree": 2, "disagree": 0}, "on_each_pair's_order": {"agree": 0, "disagree": 0, "too_close_to_tell": 1}, "mean_difference": 5.0, "mean_absolute_difference_as_percent_of_the_mean_size": 10.9, "mean_absolute_difference_in_changes_between_members_as_percent_of_their_mean_size": null}, "r²SCAN-D4 against ωB97M-V": {"on_each_member's_sign": {"agree": 2, "disagree": 0}, "on_each_pair's_order": {"agree": 0, "disagree": 0, "too_close_to_tell": 1}, "mean_difference": -0.45, "mean_absolute_difference_as_percent_of_the_mean_size": 2.5, "mean_absolute_difference_in_changes_between_members_as_percent_of_their_mean_size": null}, "LC-ωPBE-D3(BJ) against ωB97M-V": {"on_each_member's_sign": {"agree": 2, "disagree": 0}, "on_each_pair's_order": {"agree": 0, "disagree": 0, "too_close_to_tell": 1}, "mean_difference": 2.1, "mean_absolute_difference_as_percent_of_the_mean_size": 4.6, "mean_absolute_difference_in_changes_between_members_as_percent_of_their_mean_size": null}, "ωB97M-V in C-PCM against ωB97M-V": {"on_each_member's_sign": {"agree": 2, "disagree": 0}, "on_each_pair's_order": {"agree": 0, "disagree": 0, "too_close_to_tell": 1}, "mean_difference": 13.4, "mean_absolute_difference_as_percent_of_the_mean_size": 29.0, "mean_absolute_difference_in_changes_between_members_as_percent_of_their_mean_size": null}}}]}